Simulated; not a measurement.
{"formula": "Ba2AuP3", "space_group": "P2_1/c", "property": "effective masses", "method": {"name": "r²SCAN+rVV10 without spin–orbit coupling or phonons, as the bare bands' conductivity masses, averaged over each edge's carriers at 300 K", "program": "The DFT code and BoltzTraP2 26.3.1"}, "notes": ["A carrier's mass is the harmonic mean over directions.", "The distance to the next band is the least at one k-point, among the states within 0.1 eV of the edge.", "Coordinates of k are in the reciprocal axes of the conventional cell."], "caution": "Some of these results are doubtful; see the notes after them.", "structure": {"cell": {"a": 6.516, "b": 7.207, "c": 13.066, "beta": 91.95}, "sites": [["Ba", "4e", 0.1238, 0.2342, 0.1706], ["Ba", "4e", 0.3363, 0.7416, 0.0598], ["Au", "4e", 0.3712, 0.5859, 0.3139], ["P", "4e", 0.1791, 0.1238, 0.9216], ["P", "4e", 0.1664, 0.073, 0.3982], ["P", "4e", 0.409, 0.5791, 0.8106]], "relaxed_in": "r²SCAN+rVV10", "starting_structure": "a guess, made by putting other elements into another crystal's structure, and relaxing or resizing it with learned potentials"}, "values": {"electron_mass_mₑ": 0.8, "electron_masses_by_direction_mₑ": {"along b": 0.47, "at 10° from [10−1]": 1.2, "at 27° from [101]": 1.3}, "electron_density_of_states_mass_mₑ": 1.3, "effective_density_of_conduction_states_at_300_K_per_cm3": 3.9e+19, "conduction_bottom_at": "near k = (0.5, 0.46, 0)", "distance_to_the_next_conduction_band_eV": 0.0, "hole_mass_mₑ": 0.51, "hole_masses_by_direction_mₑ": {"at 7° from [10−1]": 0.31, "along b": 0.45, "at 30° from [101]": 2.3}, "hole_density_of_states_mass_mₑ": 0.94, "effective_density_of_valence_states_at_300_K_per_cm3": 2.3e+19, "valence_top_at": "Γ", "distance_to_the_next_valence_band_eV": 0.12}, "ground_state": {"method": "r²SCAN+rVV10", "program": "dft", "energy_above_hull_meV_per_atom": 0, "magnetic_order": "none"}, "notes_on_the_results": {"notes": ["The gap of these bands, 0.51 eV, is well under HSE06's with spin–orbit coupling, 0.88, so their edges may be other states than the real ones, or have other shapes.", "The remaining notes are on the crystal's structure and ground state.", "At its size, the gap in r²SCAN+rVV10 is typically 20 to 40% too narrow, by our tests, and can be under half the real one."], "on_the_method": {"known_error": "These bands' gap is far from HSE06's, which our tests don't cover, and a light band's mass can then be off by a factor of two or more."}}, "run_times": {"this_property": ["r²SCAN+rVV10 single point with band energies, 7 runs (24 atoms, 48 k-points): from 12 s (bands at 1 k-point) to 73 s (bands at 320 k-points) on 16 vCPUs (AMD EPYC), summing to 5.2 min.", "BoltzTraP2, band interpolation and Boltzmann transport (24 atoms, 7 bands, 743 irreducible k-points): 17 s on 4 vCPUs (AMD EPYC).", "Together these used 84 vCPU-minutes."]}}